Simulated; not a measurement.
{"series": "Single impacts of Ar at 50 eV on Si(100)-(2×1), with one H on each dimer atom, at 55° from the normal", "what_changes": "the aim, and with it the azimuth", "about": "These values are gathered from the members' own records, and the series may have further members that aren't given here. A pair of members is compared in the methods that have both. The methods disagree on it if two put it in opposite orders, each by more than any stated margin, and it's otherwise too close to tell if one is within that margin. Signs are counted likewise. A percentage is null where the mean size is within the margin. Agreement between methods doesn't show that they're right.", "quantities": [{"quantity": "the share of its energy that the projectile takes away, in %", "methods_and_checks": ["Each value is from one trajectory of a neutral atom into a slab at rest, by Born–Oppenheimer dynamics in VASP in the functional that is named. It hasn't been checked against measurements. The periodic cells are small, which can change what leaves and the damage. Such cells were tested against much larger ones with Ar, on a learned potential. Where either cell lost an atom off its top, both lost as many in about 70%. The counts of broken bonds differed by 28% of their mean. Bonds are judged by distance."], "members": [{"member": "point 1 of an evenly scattered sequence", "note": "In r²SCAN: The Ar is reflected, and keeps 5.23 eV (10.5% of its energy). Knocked off the top: SiH₂. Once relaxed, atoms of the slab that have moved by over 1 Å: 3 Si and 3 H (the deepest began 1.2 Å beneath the host's top), of which 2 took a like atom's place (1 with no change of bonds, as when a group turns). The furthest move is 5.12 Å. Bonds between its remaining atoms that are broken: 6 Si–Si and 2 Si–H. New ones: 6 Si–Si and 3 Si–H (1.50 to 2.55 Å). Its own record lists a doubt.", "r²SCAN": 10.5}, {"member": "point 2 of an evenly scattered sequence", "note": "In r²SCAN: The Ar is reflected, and keeps 18.30 eV (36.6% of its energy). Nothing else leaves within 328 fs. No bond is left broken or new. Its own record lists a doubt.", "r²SCAN": 36.6}]}, {"quantity": "the projectile's greatest depth beneath the host's highest atom, in Å", "methods_and_checks": ["Each value is from one trajectory of a neutral atom into a slab at rest, by Born–Oppenheimer dynamics in VASP in the functional that is named. It hasn't been checked against measurements."], "members": [{"member": "point 1 of an evenly scattered sequence", "note": "Its own record lists a doubt.", "r²SCAN": 0.35}, {"member": "point 2 of an evenly scattered sequence", "note": "Its own record lists a doubt.", "r²SCAN": -0.4}]}, {"quantity": "the greatest kinetic energy of any of the slab's atoms, in eV", "methods_and_checks": ["Each value is from one trajectory of a neutral atom into a slab at rest, by Born–Oppenheimer dynamics in VASP in the functional that is named. It hasn't been checked against measurements."], "members": [{"member": "point 1 of an evenly scattered sequence", "note": "Its own record lists a doubt.", "r²SCAN": 19.2}, {"member": "point 2 of an evenly scattered sequence", "note": "Its own record lists a doubt.", "r²SCAN": 8.4}]}, {"quantity": "the potential energy at the step with the greatest force on the projectile, in eV", "methods_and_checks": ["Single points in VASP on structures from one r²SCAN trajectory for each member, counted from the slab at rest and the projectile far away. All the methods share those structures, and what an impact leaves is partly chance, so their agreement doesn't make a jump between members a trend. No such energy has been checked against a measurement."], "members": [{"member": "point 1 of an evenly scattered sequence", "note": "Its own record lists a doubt.", "r²SCAN": 20.52, "r²SCAN+rVV10": 20.33, "PBEsol": 19.24, "RPBE": 20.94}, {"member": "point 2 of an evenly scattered sequence", "note": "Its own record lists a doubt.", "r²SCAN": 11.35, "r²SCAN+rVV10": 11.2, "PBEsol": 10.55, "RPBE": 11.69}], "agreement": {"margin": 0.2, "all methods": {"on_each_member's_sign": {"agree": 2, "disagree": 0}, "on_each_pair's_order": {"agree": 1, "disagree": 0}}, "r²SCAN+rVV10 against r²SCAN": {"on_each_member's_sign": {"agree": 2, "disagree": 0}, "on_each_pair's_order": {"agree": 1, "disagree": 0}, "mean_difference": -0.17, "mean_absolute_difference_as_percent_of_the_mean_size": 1.1, "mean_absolute_difference_in_changes_between_members_as_percent_of_their_mean_size": 0.4}, "PBEsol against r²SCAN": {"on_each_member's_sign": {"agree": 2, "disagree": 0}, "on_each_pair's_order": {"agree": 1, "disagree": 0}, "mean_difference": -1.04, "mean_absolute_difference_as_percent_of_the_mean_size": 6.5, "mean_absolute_difference_in_changes_between_members_as_percent_of_their_mean_size": 5.2}, "RPBE against r²SCAN": {"on_each_member's_sign": {"agree": 2, "disagree": 0}, "on_each_pair's_order": {"agree": 1, "disagree": 0}, "mean_difference": 0.38, "mean_absolute_difference_as_percent_of_the_mean_size": 2.4, "mean_absolute_difference_in_changes_between_members_as_percent_of_their_mean_size": 0.9}}}]}